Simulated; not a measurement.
{"material": "P4/mmm PdHg(111) on R3m Ga₃PO₇(11-20)", "family": "metals on semiconductors and insulators", "design": {"substrate": "Ga3PO7", "film": "PdHg", "fit": 1}, "method": "One abrupt interface between two stoichiometric slabs in vacuum, at 0 K, with the film strained to the substrate. Indices are on the axes of each space group's standard setting. Each crystal was relaxed beforehand in r²SCAN+rVV10 in VASP. The learned potential PET-MAD ranked its faces and endings, and with D3 chose the arrangement, and but for magnetic metals and some other magnets set the film's thinning and inner displacements and each slab's far face, which DFT holds as they are. r²SCAN+rVV10 in our DFT code (PAW, 480 eV, dipole correction) relaxed up to 6 Å on each side of the interface, and the same atoms of each slab alone, for up to three pairs of endings. The values are those of the pair with the highest work of separation less the cost of its two cuts, which is the potential's less what the bare slabs gain in DFT. Band edges are those of the unstrained bulk crystals in HSE06, plus any spin–orbit shift from r²SCAN in VASP, lined up by the atoms' potentials in each slab's middle, and followed to the interface along any field there.", "check_against_measurements": {"summary": "The barriers were compared with published measurements on 249 pairs, whatever face was measured and with a pair's two barriers related by its measured gap, and were 0.45 eV off for electrons and 0.53 for holes (root mean square), with the largest misses on wide gaps. Their differences between two substrates under one metal beat predicting none, though for electrons only narrowly without the gaps of over 5 eV, but those between two metals on one substrate didn't: they were 0.44 eV off against 0.38, though 70% of those measured at 0.2 eV or more had the right sign. The works were compared with those of 62 pairs, mostly from liquid drops on ceramics or glass and then raised by 28% (the median by which the solid metals' calculated surface energies exceed their liquids' measured surface tensions), and were 0.76 J/m² too high on average, most of all on nitrides, SiC and diamond, and their differences were worse than predicting none (1.04 against 0.54 J/m²). The dipole is unchecked. Where two metals' barriers were calculated to differ by 0.65 eV or more, the measured difference was typically a third of that, so a ranking of metals is the calculation's, and may not hold in real contacts. The 25 electron barriers that were calculated at 0.6 eV or less, with 1.5 eV or more for holes, were 0.5 eV too low on average. About a fifth of the library was added after this comparison: most of its magnets, ordered alloys and semimetals, every crystal of over 24 atoms, and those with Pr, Nd or a noble gas. Eleven electron barriers with those metals, seven of them Cr's, were then 0.77 eV off, or 0.43 without Cr on BN, which was 2.2 eV too low. Three more were stopped unfinished.", "properties": {"electron barrier": {"bar": "missed, with an error in a change of substrate of 0.63 eV, against a bar of 0.40 and 1.31 for predicting no change", "least_change_taken_as_resolved": "0.65 eV"}, "hole barrier": {"bar": "missed, with an error in a change of substrate of 0.80 eV, against a bar of 0.40 and 1.71 for predicting no change", "least_change_taken_as_resolved": "0.8 eV"}}, "failed": {"a barrier's change between two metals on one substrate": "an error of 0.44 eV, against a bar of 0.40 and 0.38 for predicting no change", "work of separation": "an error in a change of 1.04 J/m², against a bar of 0.45 and 0.54 for predicting no change"}}, "known_limit": "Against measurements of liquid metals on crystals with a gap, this method's works of separation did worse than predicting no change. They are those of ideal, clean faces, and can be many times the measured ones, above all on diamond, SiC and nitrides.", "warnings": ["Nothing tests how far the two crystals would react in time, or whether this interface could be grown. Other faces, endings or oxygen contents can give very different values."], "caution": "Some of these results are doubtful; see the notes after them.", "substrate": {"formula": "Ga3PO7", "space_group": "R3m", "lattice_lengths_A": [7.89, 7.89, 6.735], "face": "(11-20)", "cells_in_the_ending": 1, "outer_planes_before_relaxing": "GaO₂, GaPO₃ at 1.5 Å, GaO₂ at 3.0 Å", "on_the_relaxed_bare_face": "each element's outermost atom lies at a depth of 0.0 Å for O, 0.4 Å for Ga and 1.7 Å for P", "hse06_gap_eV": 5.47, "r2scan_rvv10_gap_without_spin_orbit_coupling_eV": 4.2, "spin_orbit_coupling_included": true, "bare_ionisation_energy_eV": 8.56, "bare_electron_affinity_eV": 3.09}, "film": {"formula": "PdHg", "space_group": "P4/mmm", "lattice_lengths_A": [3.03, 3.03, 3.791], "face": "(111)", "cells_in_the_ending": 1, "outer_planes_before_relaxing": "Pd, Hg at 0.9 Å, Pd at 1.9 Å, Hg at 2.8 Å", "on_the_relaxed_bare_face": "each element's outermost atom lies at a depth of 0.0 Å for Pd and 0.3 Å for Hg", "note": "The lattice lengths are the unstrained crystal's, and the bare levels the strained film's.", "bare_work_function_eV": 4.68}, "fit": "3 cells of PdHg(111) on 2 of Ga₃PO₇(11-20), with [10-1] along [1-10-1], in 61.4 Å² and 152 atoms; the film is strained by +4.8% and +4.6% in the plane and −3.6% along its normal", "values": {"electron_barrier_eV": 2.62, "hole_barrier_eV": 2.85, "work_of_separation_J_per_m2": 1.47, "shortest_distance_across_A": 2.21, "interface_dipole_eV": -1.03}, "standard_errors": {}, "definitions": {"electron_barrier_eV": "The substrate's conduction edge less the Fermi level.", "hole_barrier_eV": "The Fermi level less the substrate's valence edge.", "work_of_separation_J_per_m2": "The energy to part the interface into two relaxed slabs, with the film still strained.", "shortest_distance_across_A": "The shortest distance between an atom of the substrate and one of the film.", "interface_dipole_eV": "How far joining raises the film's levels against the substrate's, from where a common vacuum level puts them."}, "search": ["the learned potential PET-MAD, with D3's dispersion, relaxed 64 placings of 4 pairs of endings, and has a work of separation of 1.50 J/m² for this one", "Ga₃PO₇ ends, before relaxing and in one cell of its face, in GaO₂, GaPO₃ at 1.5 Å, GaO₂ at 3.0 Å", "PdHg ends, before relaxing and in one cell of its face, in Pd, Hg at 0.9 Å, Pd at 1.9 Å, Hg at 2.8 Å", "PdHg's (111) is (201) on the fcc-like axes that are often used for it"], "other_endings": ["in the same DFT with Ga₃PO₇ ending in Ga, O₂ at 1.0 Å, GaPO₃ at 2.4 Å and PdHg ending in Hg, Pd at 0.9 Å, Hg at 1.9 Å, Pd at 2.8 Å, which ranks 0.10 J/m² behind: electron barrier 2.42 eV, hole barrier 3.05 eV, dipole −1.91 eV and work of separation 1.19 J/m², with a bare ionisation energy of 9.40 eV for Ga₃PO₇, a bare work function of 4.44 eV for PdHg and Pd–O nearest across (its joined cell's furthest atom, of Ga, moved 0.99 Å; less sure, for a rearranged bare slab)", "in the same DFT with PdHg ending in Hg, Pd at 0.9 Å, Hg at 1.9 Å, Pd at 2.8 Å, which ranks 0.30 J/m² behind: electron barrier 2.44 eV, hole barrier 3.02 eV, dipole −1.09 eV and work of separation 1.17 J/m², with a bare work function of 4.44 eV for PdHg and Hg–O nearest across (its joined cell's furthest atom, of Hg, moved 1.21 Å; less sure, for a rearranged joined cell and a rearranged bare slab)"], "bonding": "shortest distance across 2.21 Å (Pd–O, the film's atom first); contacts within 1.17 times their covalent radii and 0.7 Å of both atoms' shortest: Pd–O 4.9 per nm² at 2.21–2.27 Å, Pd–Ga 8.1 per nm² at 2.52–2.72 Å", "structure": {"cell_A": [[5.078, 0.0, 0.0], [0.876, 12.082, 0.0], [0.0, 0.0, 44.8]], "symbols": "Ga O O Ga P O O O O O Ga Ga O O Ga P O O O O O Ga Ga O O Ga P O O O O O Ga Ga O O Ga P O O O O O Ga Ga O O Ga P O O O O O Ga Ga O O Ga P O O O O O Ga Ga O O Ga P O O O O O Ga Ga O O Ga P O O O O O Ga Ga O O Ga P O O O O O Ga Ga O O Ga P O O O O O Ga Hg Pd Hg Pd Hg Pd Hg Pd Hg Pd Hg Pd Hg Pd Hg Pd Hg Pd Hg Pd Hg Pd Hg Pd Hg Pd Hg Pd Hg Pd Hg Pd Hg Pd Hg Pd Hg Pd Hg Pd Hg Pd", "substrate_atoms": 110, "positions_from_the_learned_potential_A": [[4.08, 0.81, 7.1], [3.24, 5.59, 6.62], [2.53, 2.17, 6.94], [4.48, 5.2, 7.95], [1.43, 2.62, 7.95], [0.35, 1.51, 8.25], [3.06, 0.14, 8.47], [0.58, 3.77, 7.39], [2.01, 2.86, 9.35], [3.54, 5.07, 9.64], [4.32, 0.37, 9.86], [3.22, 3.46, 10.62], [4.45, 2.02, 10.72], [1.08, 5.5, 10.98], [0.55, 2.24, 12.19], [5.25, 5.5, 12.19], [4.55, 4.09, 12.19], [2.17, 3.16, 12.19], [1.14, 0.46, 12.19], [1.0, 5.54, 13.45], [4.49, 2.01, 13.69], [3.23, 3.42, 13.73], [4.28, 0.4, 14.6], [3.44, 5.03, 14.64], [2.05, 2.52, 14.87], [4.57, 5.26, 16.13], [1.22, 2.48, 16.13], [0.53, 1.07, 16.13], [3.22, 0.14, 16.13], [5.17, 3.49, 16.13], [2.05, 2.52, 17.4], [3.44, 5.03, 17.63], [4.28, 0.4, 17.67], [3.23, 3.42, 18.54], [4.49, 2.01, 18.58], [1.0, 5.54, 18.82], [0.55, 2.24, 20.08], [5.25, 5.5, 20.08], [4.55, 4.09, 20.08], [2.17, 3.16, 20.08], [1.14, 0.46, 20.08], [0.95, 5.59, 21.38], [4.42, 1.93, 21.48], [3.26, 3.43, 21.6], [4.26, 0.38, 22.47], [3.29, 5.08, 22.47], [2.03, 2.44, 22.63], [4.46, 5.32, 23.9], [1.06, 2.64, 23.76], [0.5, 1.21, 24.05], [3.25, 0.17, 24.05], [4.94, 3.51, 23.46], [1.75, 3.17, 25.03], [3.76, 4.87, 25.58], [4.41, 0.57, 25.56], [1.98, 6.85, 7.1], [1.14, 11.63, 6.62], [5.51, 8.21, 6.94], [2.38, 11.24, 7.95], [4.41, 8.66, 7.95], [3.32, 7.55, 8.25], [0.96, 6.18, 8.47], [3.56, 9.81, 7.39], [4.99, 8.91, 9.35], [1.44, 11.11, 9.64], [2.22, 6.41, 9.86], [1.12, 9.5, 10.62], [2.35, 8.06, 10.72], [4.05, 11.54, 10.98], [3.52, 8.28, 12.19], [3.15, 11.54, 12.19], [2.45, 10.13, 12.19], [5.14, 9.2, 12.19], [4.12, 6.51, 12.19], [3.98, 11.58, 13.45], [2.39, 8.05, 13.69], [1.13, 9.46, 13.73], [2.18, 6.44, 14.6], [1.34, 11.07, 14.64], [5.03, 8.56, 14.87], [2.47, 11.3, 16.13], [4.2, 8.52, 16.13], [3.5, 7.11, 16.13], [1.12, 6.18, 16.13], [3.07, 9.53, 16.13], [5.03, 8.56, 17.4], [1.34, 11.07, 17.63], [2.18, 6.44, 17.67], [1.13, 9.46, 18.54], [2.39, 8.05, 18.58], [3.98, 11.58, 18.82], [3.52, 8.28, 20.08], [3.15, 11.54, 20.08], [2.45, 10.13, 20.08], [5.14, 9.2, 20.08], [4.12, 6.51, 20.08], [3.96, 11.53, 21.37], [2.42, 8.07, 21.59], [1.14, 9.45, 21.62], [2.1, 6.51, 22.57], [1.33, 11.07, 22.57], [5.25, 8.43, 22.87], [2.55, 11.25, 23.98], [4.3, 8.46, 24.08], [3.53, 7.09, 24.01], [1.13, 5.9, 24.14], [3.23, 9.53, 23.95], [5.05, 8.56, 25.4], [1.55, 11.28, 25.56], [1.88, 4.99, 25.65], [1.55, 7.25, 38.18], [1.64, 4.71, 37.02], [4.26, 5.91, 36.4], [1.76, 7.14, 35.38], [2.43, 4.31, 34.48], [4.99, 5.55, 33.64], [2.48, 6.79, 32.74], [3.04, 4.01, 31.84], [0.56, 5.24, 30.93], [3.13, 6.46, 30.08], [3.73, 3.74, 29.14], [1.26, 4.88, 28.15], [3.8, 6.45, 27.38], [4.36, 2.97, 26.6], [3.53, 11.28, 38.18], [3.62, 8.73, 37.02], [1.17, 9.94, 36.4], [3.75, 11.17, 35.38], [4.41, 8.34, 34.48], [1.89, 9.58, 33.64], [4.47, 10.82, 32.74], [5.02, 8.04, 31.84], [2.53, 9.25, 31.01], [5.11, 10.51, 30.06], [0.63, 7.72, 29.21], [3.07, 9.01, 28.34], [5.55, 10.05, 27.34], [1.29, 7.25, 26.62], [4.64, 3.22, 38.18], [4.73, 0.68, 37.02], [2.28, 1.89, 36.4], [4.86, 3.12, 35.38], [0.44, 0.29, 34.48], [3.0, 1.53, 33.64], [0.5, 2.76, 32.74], [1.93, 12.07, 31.84], [3.64, 1.23, 30.93], [1.12, 2.48, 30.07], [2.55, 11.7, 29.29], [4.38, 0.8, 28.24], [1.79, 2.12, 27.41], [3.32, 11.59, 26.79]], "relaxed_positions_A": [[4.08, 0.81, 7.1], [3.24, 5.59, 6.62], [2.53, 2.17, 6.94], [4.48, 5.2, 7.95], [1.43, 2.62, 7.95], [0.35, 1.51, 8.25], [3.06, 0.14, 8.47], [0.58, 3.77, 7.39], [2.01, 2.86, 9.35], [3.54, 5.07, 9.64], [4.32, 0.37, 9.86], [3.22, 3.46, 10.62], [4.45, 2.02, 10.72], [1.08, 5.5, 10.98], [0.55, 2.24, 12.19], [5.25, 5.5, 12.19], [4.55, 4.09, 12.19], [2.17, 3.16, 12.19], [1.14, 0.46, 12.19], [1.0, 5.54, 13.45], [4.49, 2.01, 13.69], [3.23, 3.42, 13.73], [4.28, 0.4, 14.6], [3.44, 5.03, 14.64], [2.05, 2.52, 14.87], [4.57, 5.26, 16.13], [1.22, 2.48, 16.13], [0.53, 1.07, 16.13], [3.22, 0.14, 16.13], [5.17, 3.49, 16.13], [2.05, 2.52, 17.4], [3.44, 5.03, 17.63], [4.28, 0.4, 17.67], [3.23, 3.42, 18.54], [4.49, 2.01, 18.58], [1.0, 5.54, 18.82], [0.55, 2.24, 20.08], [5.25, 5.5, 20.08], [4.55, 4.09, 20.08], [2.17, 3.16, 20.08], [1.14, 0.46, 20.08], [0.95, 5.6, 21.37], [4.42, 1.92, 21.46], [3.27, 3.44, 21.6], [4.26, 0.39, 22.47], [3.28, 5.09, 22.45], [2.09, 2.45, 22.7], [4.45, 5.33, 23.88], [1.03, 2.65, 23.75], [0.44, 1.24, 24.01], [3.23, 0.15, 24.04], [4.97, 3.56, 23.35], [1.61, 3.18, 25.09], [3.74, 4.83, 25.54], [4.4, 0.58, 25.55], [1.98, 6.85, 7.1], [1.14, 11.63, 6.62], [5.51, 8.21, 6.94], [2.38, 11.24, 7.95], [4.41, 8.66, 7.95], [3.32, 7.55, 8.25], [0.96, 6.18, 8.47], [3.56, 9.81, 7.39], [4.99, 8.91, 9.35], [1.44, 11.11, 9.64], [2.22, 6.41, 9.86], [1.12, 9.5, 10.62], [2.35, 8.06, 10.72], [4.05, 11.54, 10.98], [3.52, 8.28, 12.19], [3.15, 11.54, 12.19], [2.45, 10.13, 12.19], [5.14, 9.2, 12.19], [4.12, 6.51, 12.19], [3.98, 11.58, 13.45], [2.39, 8.05, 13.69], [1.13, 9.46, 13.73], [2.18, 6.44, 14.6], [1.34, 11.07, 14.64], [5.03, 8.56, 14.87], [2.47, 11.3, 16.13], [4.2, 8.52, 16.13], [3.5, 7.11, 16.13], [1.12, 6.18, 16.13], [3.07, 9.53, 16.13], [5.03, 8.56, 17.4], [1.34, 11.07, 17.63], [2.18, 6.44, 17.67], [1.13, 9.46, 18.54], [2.39, 8.05, 18.58], [3.98, 11.58, 18.82], [3.52, 8.28, 20.08], [3.15, 11.54, 20.08], [2.45, 10.13, 20.08], [5.14, 9.2, 20.08], [4.12, 6.51, 20.08], [3.96, 11.53, 21.37], [2.41, 8.08, 21.59], [1.13, 9.45, 21.62], [2.1, 6.52, 22.57], [1.33, 11.07, 22.55], [5.22, 8.46, 22.86], [2.53, 11.23, 23.97], [4.28, 8.46, 24.08], [3.53, 7.09, 24.02], [1.12, 5.92, 24.13], [3.18, 9.51, 23.98], [5.05, 8.57, 25.39], [1.57, 11.33, 25.56], [1.88, 5.01, 25.63], [1.62, 7.23, 38.18], [1.71, 4.68, 37.02], [4.34, 5.89, 36.4], [1.84, 7.12, 35.38], [2.5, 4.29, 34.47], [5.06, 5.53, 33.64], [2.56, 6.76, 32.74], [3.11, 3.99, 31.84], [0.63, 5.21, 30.93], [3.22, 6.43, 30.09], [3.76, 3.72, 29.13], [1.29, 4.87, 28.15], [3.84, 6.4, 27.38], [4.41, 2.93, 26.59], [3.61, 11.25, 38.18], [3.7, 8.71, 37.02], [1.24, 9.92, 36.4], [3.82, 11.15, 35.38], [4.49, 8.32, 34.47], [1.97, 9.56, 33.64], [4.54, 10.79, 32.74], [5.1, 8.02, 31.84], [2.59, 9.22, 31.0], [5.15, 10.48, 30.07], [0.69, 7.69, 29.21], [3.14, 9.0, 28.35], [5.67, 10.05, 27.37], [1.32, 7.26, 26.61], [4.72, 3.2, 38.18], [4.81, 0.66, 37.02], [2.35, 1.86, 36.4], [4.93, 3.09, 35.38], [0.52, 0.26, 34.47], [3.08, 1.5, 33.64], [0.57, 2.74, 32.74], [2.0, 12.04, 31.84], [3.7, 1.21, 30.93], [1.17, 2.48, 30.08], [2.61, 11.69, 29.29], [4.45, 0.77, 28.27], [1.86, 2.07, 27.42], [3.4, 11.51, 26.8]], "largest_force_eV_per_A": 0.043}, "notes_on_the_results": {"warnings": ["The joined cell has rearranged, moving an atom of Ga in Ga₃PO₇ by 1.5 Å, and another search could end elsewhere.", "Alone, the slab of Ga₃PO₇ has rearranged, moving an atom of Ga by 1.8 Å. Its bare levels are that slab's, and the work is measured against it."]}, "run_times": ["structure search with the learned potential PET-MAD and D3 (152 atoms): 595 s on 16 vCPUs (AMD EPYC).", "r²SCAN+rVV10 potentials and edges of a bulk crystal in our DFT code (11 atoms): 20 s on 16 vCPUs (AMD EPYC).", "HSE06 band edges of a bulk crystal in our DFT code (11 atoms): 11 s on 16 vCPUs (AMD EPYC).", "r²SCAN+rVV10 relaxation of a slab in our DFT code, 7 runs (42 to 152 atoms): 68 to 2,989 s each on 16 vCPUs (Intel Xeon).", "r²SCAN+rVV10 single point of a slab in our DFT code, 3 runs (152 atoms): 229 to 570 s each on 60 vCPUs (Intel Xeon).", "r²SCAN+rVV10 single point of a slab in our DFT code, 4 runs (42 to 110 atoms): 86 to 172 s each on 16 vCPUs (Intel Xeon)."]}